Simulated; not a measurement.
{"property": "migration barrier, by several methods", "host": "AlAs", "host_structure": "zinc-blende", "defect": "interstitial N", "charge": -1, "unpaired_electrons": 0, "definition": "The highest point of the lowest path that was found on which the guest can travel without end in at least one direction, counted from the defect's lowest form (a form is a relaxed local minimum), at a fixed charge and spin. As for diffusion in equilibrium, the path needn't pass through that form, though a guest that starts there has to get out of it first. The guest may take a host atom's site while that atom stays beside it (within 3.3 Å for the lowest form, unless the path has a lower one, and about 4.7 Å on the way, or 0.3 Å more in the larger cell). It leaves out the energy to form the defect, and any trapping at others. That path is r²SCAN's, for travel in all three dimensions. A rough first look in r²SCAN tried the charges +3, +1, 0 and −1, and set aside +3, for which it had no lowest form that held its carriers. This one was taken as the lowest of the rest over part of the gap. It needn't be the stable one at a given Fermi level.", "in_every_method": "The structures are r²SCAN's, in fixed supercells on the host's r²SCAN lattice, and the other methods' values are at those. A method shares the doubts of those that it builds on. There is no zero-point, thermal or spin–orbit term, and the two functionals have no added dispersion term. The values are for supercells with no spin polarisation, and a state with opposite moments on two parts of the defect can be lower. A charged cell has a uniform background, and no correction, which would nearly cancel in a barrier.", "check_against_measurements": "The measured barriers were of guests and vacancies, mostly in silicon, all under 2.1 eV, and none of a halogen. RPA+ and CCSD(T) came no nearer than r²SCAN. The search can miss a lower form or path, which no later method would mend, and a measured barrier can include trapping or be along a harder direction.", "methods": [{"method": "r²SCAN", "program": "dft", "how": "Plane-wave PAW DFT, on the host's r²SCAN lattice, with the supercell fixed and all atoms free. Forms were relaxed from many starts and joined by climbing-image elastic bands, in r²SCAN at 420 eV, in 64 sites with 2×2×2 k-points. The search then went on from its low forms and hops in 216 sites with one mean-value k-point. In all it took 98 relaxations and 63 bands in r²SCAN. r²SCAN's barrier is from single points on the deciding structures, at 520 eV with 2×2×2 k-points. Those runs were made earlier, and aren't among the times below.", "known_error": "It missed 20 measured barriers in covalent semiconductors by 0.11 eV on average (at worst 0.75 too low).", "barrier_eV": 1.6}, {"method": "HSE06", "program": "dft", "how": "r²SCAN's value, plus the change from r²SCAN to HSE06 in self-consistent single points, in 64 sites at 520 eV with 2×2×2 k-points.", "known_error": "It missed 20 measured barriers in covalent semiconductors by 0.14 eV on average (at worst 0.76 too low).", "barrier_eV": 1.7}, {"method": "RPA+ on r²SCAN's orbitals", "program": "dft", "how": "r²SCAN's value, plus the change from r²SCAN to exact exchange with random-phase correlation and a local short-range correction, evaluated once on r²SCAN's orbitals. That is for the whole cell of 64 sites at 500 eV, without the cores' correlation, at the one k-point (½, ½, 0).", "known_error": "It missed 19 measured barriers in covalent semiconductors by 0.11 eV on average (at worst 0.78 too low). Another k-point moved its change by up to 0.24 eV in a test with a small gap, and by 0.03 or less in four others.", "barrier_eV": 1.58, "each_run_with_its_scf": ["18.2 minutes on 32 vCPUs, with 19 GiB", "13.1 minutes on 32 vCPUs, with 19 GiB"]}, {"method": "RPA+ on HSE06's orbitals", "program": "dft", "how": "HSE06's value, plus the change from HSE06 to exact exchange with random-phase correlation and a local short-range correction, evaluated once on HSE06's orbitals. That is for the whole cell of 64 sites at 500 eV, without the cores' correlation, at the one k-point (½, ½, 0).", "known_error": "It missed 20 measured barriers in covalent semiconductors by 0.11 eV on average (at worst 0.77 too low). Other k-points moved its change by up to 0.05 eV in five hops in Si and Ge.", "barrier_eV": 1.59, "each_run_with_its_scf": ["22.3 minutes on 32 vCPUs, with 25 GiB", "18.9 minutes on 32 vCPUs, with 25 GiB"]}, {"method": "CCSD(T) embedded in RPA+", "program": "dft", "how": "The value in RPA+ on HSE06's orbitals, plus the change when coupled cluster with singles, doubles and perturbative triples replaces it for 60 electrons on and around 1 N, 3 Al and 3 As, in the same cell and at the same k-point. It keeps about 8 to 11 virtual natural orbitals for each occupied one, with an MP2 correction for more. The rest of the crystal stays in RPA+.", "known_error": "It missed 20 measured barriers in covalent semiconductors by 0.11 eV on average (at worst 0.73 too low). A larger region or more virtual orbitals moved it by up to 0.03 eV in five simple closed-shell hops.", "barrier_eV": 1.63, "each_run_with_its_scf_and_rpa": ["50.5 minutes on 32 vCPUs, with 42 GiB", "49.0 minutes on 32 vCPUs, with 42 GiB"]}], "warnings_in_those_runs": {"correlation_precision": "With these settings, the correlated method runs partly below double precision."}, "structures": {"about": "r²SCAN's places in the smaller cell, in Å, of the atoms near the change, at the minimum and then at the saddle, where like atoms are paired by nearness. The saddle needn't lie beside the minimum, so the arrows needn't show a single hop, and an atom's periodic image may be nearer to the guest than the place that is shown. A star marks CCSD(T)'s region.", "unit_cell_ang": [[5.678, 0.0, 0.0], [0.0, 5.678, 0.0], [0.0, 0.0, 5.678]], "supercell_ang": [[0.0, -11.356, 0.0], [-11.356, 0.0, 0.0], [0.0, 0.0, -11.356]], "atoms": ["N* 0.00 0.00 0.00 → -0.30 0.51 0.78", "Al* 1.23 0.39 1.22 → 1.39 0.04 1.14", "Al* -1.28 0.28 -1.28 → -1.21 0.41 -0.91", "As* -0.36 -1.81 -0.36 → 0.01 -1.63 -0.17", "As* -0.09 1.67 2.83 → -0.22 1.68 2.73", "Al* -1.53 3.02 1.36 → -1.61 3.08 1.35", "As* -2.95 1.62 -0.07 → -3.08 1.70 -0.05", "As 2.83 1.67 -0.10 → 2.84 1.58 -0.11"]}, "run_times": ["r²SCAN single point, in the DFT code, 2 runs (65 atoms): 22 s each on 16 vCPUs (AMD EPYC).", "HSE06 single point, in the DFT code, 2 runs (65 atoms): 105 to 116 s each on 16 vCPUs (AMD EPYC).", "RPA+ single point on r²SCAN's orbitals, in the DFT code, 2 runs (65 atoms): 785 to 1,092 s each on 32 vCPUs (AMD EPYC).", "RPA+ single point on HSE06's orbitals, in the DFT code, 2 runs (65 atoms): 1,135 to 1,342 s each on 32 vCPUs (AMD EPYC).", "CCSD(T) within RPA+ single point on HSE06's orbitals, in the DFT code, 2 runs (65 atoms): 2,938 to 3,029 s each on 32 vCPUs (AMD EPYC)."]}